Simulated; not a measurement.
{"material": "Pnnm CaCl₂(110) on P2₁ Te₂O₅(10-1)", "family": "junctions of semiconductors and insulators", "design": {"substrate": "Te2O5", "film": "CaCl2", "fit": 1}, "method": "One abrupt interface between two stoichiometric slabs in vacuum, at 0 K, with the film strained to the substrate. Indices are on the axes of each space group's standard setting. Each crystal was relaxed beforehand in r²SCAN+rVV10 in VASP. The learned potential PET-MAD ranked its faces and endings, and with D3 chose the arrangement, and but for magnetic metals and some other magnets set the film's thinning and inner displacements and each slab's far face, which DFT holds as they are. r²SCAN+rVV10 in our DFT code (PAW, 480 eV, dipole correction) relaxed up to 6 Å on each side of the interface, and the same atoms of each slab alone, for up to three pairs of endings. The values are those of the pair with the highest work of separation less the cost of its two cuts, which is the potential's less what the bare slabs gain in DFT. Band edges are those of the unstrained bulk crystals in HSE06, plus any spin–orbit shift from r²SCAN in VASP, lined up by the atoms' potentials in each slab's middle, and followed to the interface along any field there.", "check_against_measurements": {"summary": "The valence offsets were compared with published measurements on 103 pairs, whatever face was measured, and the conduction offsets on 40, many of them derived from measured gaps. They were 0.91 and 0.93 eV off (root mean square). Half of the valence offsets were within 0.38 eV, but 19 missed by over 1 eV, and the worst by 3.9 eV. Sorted afterwards, those with a face that is said to be made neutral by a partly filled plane, or with a warning of a field, did no better than predicting no change, and those with a gap of over 6 eV were about 1.2 eV off. The work and the dipole are unchecked. About a fifth of the library was added after this comparison: most of its magnets, ordered alloys and semimetals, every crystal of over 24 atoms, and those with Pr, Nd or a noble gas.", "properties": {"valence offset": {"bar": "missed, with a mean error in a change of 0.92 eV, against a bar of 0.35 and 1.76 for predicting no change", "least_change_taken_as_resolved": "0.95 eV"}, "conduction offset": {"bar": "missed, with a mean error in a change of 0.70 eV, against a bar of 0.35 and 1.42 for predicting no change", "least_change_taken_as_resolved": "0.95 eV"}}}, "warnings": ["Nothing tests how far the two crystals would react in time, or whether this interface could be grown. Other faces, endings or oxygen contents can give very different values."], "caution": "Some of these results are doubtful; see the notes after them.", "substrate": {"formula": "Te2O5", "space_group": "P2_1", "lattice_lengths_A": [5.371, 4.681, 7.903], "face": "(10-1)", "cells_in_the_ending": 1, "outer_planes_before_relaxing": "O₂, Te₂ at 0.9 Å, O₂ at 1.5 Å, O at 1.9 Å", "on_the_relaxed_bare_face": "each element's outermost atom lies at a depth of 0.0 Å for O and 1.1 Å for Te", "hse06_gap_eV": 3.33, "r2scan_rvv10_gap_without_spin_orbit_coupling_eV": 2.56, "spin_orbit_coupling_included": true, "bare_ionisation_energy_eV": 8.48, "bare_electron_affinity_eV": 5.14}, "film": {"formula": "CaCl2", "space_group": "Pnnm", "lattice_lengths_A": [6.204, 6.471, 4.142], "face": "(110)", "cells_in_the_ending": 1, "outer_planes_before_relaxing": "Cl, Ca₂Cl at 1.7 Å, Cl at 2.1 Å", "on_the_relaxed_bare_face": "each element's outermost atom lies at a depth of 0.0 Å for Cl and 1.6 Å for Ca", "note": "The lattice lengths are the unstrained crystal's, and the bare levels the strained film's.", "hse06_gap_eV": 7.04, "r2scan_rvv10_gap_without_spin_orbit_coupling_eV": 6.0, "spin_orbit_coupling_included": false, "bare_ionisation_energy_eV": 8.96, "bare_electron_affinity_eV": 1.91}, "fit": "2 cells of CaCl₂(110) on 2 of Te₂O₅(10-1), with [001] along [101], in 77.8 Å² and 172 atoms; the film is strained by +4.4% and +0.3% in the plane and −0.2% along its normal", "values": {"valence_offset_eV": 0.37, "conduction_offset_eV": 4.08, "work_of_separation_J_per_m2": 0.49, "shortest_distance_across_A": 2.39, "interface_dipole_eV": 0.85, "alignment": "staggered (type II), with the lower conduction edge in Te₂O₅ and the higher valence edge in CaCl₂"}, "standard_errors": {}, "definitions": {"valence_offset_eV": "The film's valence edge less the substrate's.", "conduction_offset_eV": "The film's conduction edge less the substrate's.", "work_of_separation_J_per_m2": "The energy to part the interface into two relaxed slabs, with the film still strained.", "shortest_distance_across_A": "The shortest distance between an atom of the substrate and one of the film.", "interface_dipole_eV": "How far joining raises the film's levels against the substrate's, from where a common vacuum level puts them."}, "search": ["the learned potential PET-MAD, with D3's dispersion, relaxed 32 placings, and has a work of separation of 0.59 J/m² for this one", "Te₂O₅ ends, before relaxing and in one cell of its face, in O₂, Te₂ at 0.9 Å, O₂ at 1.5 Å, O at 1.9 Å", "CaCl₂ ends, before relaxing and in one cell of its face, in Cl, Ca₂Cl at 1.7 Å, Cl at 2.1 Å"], "other_endings": [], "bonding": "shortest distance across 2.39 Å (Ca–O, the film's atom first); contacts within 1.17 times their covalent radii and 0.7 Å of both atoms' shortest: Ca–O 3.9 per nm² at 2.39–2.64 Å, Cl–Te 1.3 per nm² at 2.58 Å", "structure": {"cell_A": [[0.0, 8.311, 0.0], [-9.362, 0.0, 0.0], [0.0, 0.0, 56.0]], "symbols": "O O Te Te O O O O O O Te Te O O O O Te Te O O O O O O Te Te O O O O Te Te O O O O O O Te Te O O O O Te Te O O O O O O Te Te O O O O Te Te O O O O O O Te Te O O O O Te Te O O O O O O Te Te O O O O Te Te O O O O O O Te Te O O O O Te Te O O O O O O Te Te O O Cl Cl Ca Ca Cl Cl Cl Cl Ca Ca Cl Cl Cl Cl Ca Ca Cl Cl Cl Cl Ca Ca Cl Cl Cl Cl Ca Ca Cl Cl Cl Cl Ca Ca Cl Cl Cl Cl Ca Ca Cl Cl Cl Cl Ca Ca Cl Cl Cl Cl Ca Ca Cl Cl Cl Cl Ca Ca Cl Cl", "substrate_atoms": 112, "positions_from_the_learned_potential_A": [[-1.37, 6.88, 7.85], [-0.92, 1.36, 7.34], [-4.78, 5.4, 8.45], [-0.51, 0.16, 8.59], [-3.09, 4.6, 9.1], [-3.86, 7.08, 8.89], [-3.86, 1.36, 9.42], [-1.53, 0.05, 10.2], [-1.82, 2.75, 10.39], [-0.74, 5.28, 10.29], [-2.83, 1.22, 11.03], [-2.41, 4.51, 10.95], [-3.7, 8.0, 11.67], [-3.94, 2.59, 11.89], [-1.63, 1.17, 12.58], [-1.32, 4.06, 12.73], [-4.67, 7.54, 13.42], [-0.5, 2.54, 13.45], [-3.03, 6.9, 14.05], [-4.24, 0.98, 14.05], [-3.97, 3.64, 14.42], [-1.63, 2.31, 15.0], [-1.9, 4.97, 15.37], [-0.69, 7.37, 15.37], [-2.85, 3.42, 15.97], [-2.33, 6.72, 16.0], [-3.7, 1.9, 16.62], [-3.96, 4.74, 16.86], [-1.62, 3.34, 17.48], [-1.36, 6.19, 17.73], [-4.67, 1.36, 18.35], [-0.5, 4.67, 18.38], [-3.03, 0.72, 18.97], [-4.24, 3.12, 18.98], [-3.97, 5.78, 19.35], [-1.63, 4.44, 19.93], [-1.9, 7.1, 20.3], [-0.69, 1.19, 20.3], [-2.85, 5.55, 20.9], [-2.33, 0.55, 20.92], [-3.69, 4.02, 21.59], [-3.95, 6.91, 21.79], [-1.6, 5.46, 22.46], [-1.36, 0.03, 22.7], [-4.94, 3.6, 23.22], [-0.48, 6.82, 23.34], [-3.45, 2.55, 23.89], [-4.2, 5.26, 23.92], [-3.83, 7.98, 24.21], [-1.5, 6.67, 25.0], [-1.67, 1.08, 25.25], [-1.22, 3.67, 24.91], [-2.8, 7.86, 25.83], [-2.7, 2.68, 25.68], [-3.67, 6.63, 26.86], [-3.7, 1.02, 26.68], [-6.05, 6.88, 7.85], [-5.6, 1.36, 7.34], [-0.1, 5.4, 8.45], [-5.2, 0.16, 8.59], [-7.77, 4.6, 9.1], [-8.54, 7.08, 8.89], [-8.54, 1.36, 9.42], [-6.21, 0.05, 10.2], [-6.5, 2.75, 10.39], [-5.42, 5.28, 10.29], [-7.51, 1.22, 11.03], [-7.09, 4.51, 10.95], [-8.38, 8.0, 11.67], [-8.62, 2.59, 11.89], [-6.31, 1.17, 12.58], [-6.0, 4.06, 12.73], [-9.35, 7.54, 13.42], [-5.19, 2.54, 13.45], [-7.71, 6.9, 14.05], [-8.92, 0.98, 14.05], [-8.65, 3.64, 14.42], [-6.31, 2.31, 15.0], [-6.58, 4.97, 15.37], [-5.37, 7.37, 15.37], [-7.53, 3.42, 15.97], [-7.01, 6.72, 16.0], [-8.38, 1.9, 16.62], [-8.64, 4.74, 16.86], [-6.3, 3.34, 17.48], [-6.04, 6.19, 17.73], [-9.35, 1.36, 18.35], [-5.19, 4.67, 18.38], [-7.71, 0.72, 18.97], [-8.92, 3.12, 18.98], [-8.65, 5.78, 19.35], [-6.31, 4.44, 19.93], [-6.58, 7.1, 20.3], [-5.37, 1.19, 20.3], [-7.53, 5.55, 20.9], [-7.01, 0.55, 20.92], [-8.3, 4.01, 21.6], [-8.65, 6.9, 21.8], [-6.29, 5.52, 22.47], [-6.03, 0.07, 22.7], [-0.18, 3.55, 23.26], [-5.13, 6.87, 23.35], [-8.04, 2.69, 24.15], [-8.86, 5.26, 23.93], [-8.58, 8.0, 24.23], [-6.21, 6.72, 24.97], [-6.27, 1.04, 25.4], [-5.6, 3.54, 25.13], [-7.51, 7.92, 25.78], [-7.18, 2.72, 25.91], [-7.95, 6.65, 26.98], [-8.38, 1.11, 26.66], [-9.22, 7.93, 48.66], [-2.97, 1.7, 47.26], [-4.7, 7.94, 46.85], [-0.04, 1.7, 47.02], [-6.49, 1.7, 46.82], [-0.26, 7.93, 45.16], [-4.37, 7.94, 44.21], [-7.45, 1.71, 42.67], [-9.29, 7.94, 42.45], [-4.61, 1.7, 42.45], [-1.77, 1.7, 42.22], [-4.81, 7.94, 40.68], [-8.9, 7.93, 39.74], [-2.58, 1.71, 38.2], [-4.42, 7.94, 37.98], [-9.1, 1.7, 37.98], [-6.25, 1.7, 37.75], [-9.3, 7.94, 36.22], [-4.02, 7.93, 35.27], [-7.06, 1.71, 33.74], [-8.9, 7.94, 33.51], [-4.22, 1.7, 33.51], [-1.38, 1.7, 33.29], [-4.53, 7.96, 31.78], [-8.54, 7.94, 30.78], [-2.48, 1.86, 29.82], [-3.95, 7.87, 28.93], [-9.06, 1.67, 29.05], [-6.04, 1.86, 28.72], [-1.2, 7.89, 27.91], [-9.22, 3.78, 48.66], [-2.97, 5.86, 47.26], [-4.7, 3.78, 46.85], [-0.04, 5.85, 47.02], [-6.49, 5.86, 46.82], [-0.26, 3.78, 45.16], [-4.37, 3.78, 44.21], [-7.45, 5.86, 42.67], [-9.29, 3.78, 42.45], [-4.61, 5.86, 42.45], [-1.77, 5.86, 42.22], [-4.81, 3.79, 40.68], [-8.9, 3.78, 39.74], [-2.58, 5.86, 38.2], [-4.42, 3.78, 37.98], [-9.1, 5.86, 37.98], [-6.25, 5.86, 37.75], [-9.3, 3.79, 36.22], [-4.02, 3.78, 35.27], [-7.06, 5.86, 33.74], [-8.9, 3.78, 33.51], [-4.22, 5.86, 33.51], [-1.38, 5.86, 33.29], [-4.82, 3.77, 31.92], [-8.51, 3.74, 30.82], [-2.4, 5.71, 29.95], [-4.19, 3.86, 29.34], [-8.84, 5.87, 29.01], [-5.94, 5.87, 29.08], [-0.39, 3.78, 27.64]], "relaxed_positions_A": [[-1.37, 6.88, 7.85], [-0.92, 1.36, 7.34], [-4.78, 5.4, 8.45], [-0.51, 0.16, 8.59], [-3.09, 4.6, 9.1], [-3.86, 7.08, 8.89], [-3.86, 1.36, 9.42], [-1.53, 0.05, 10.2], [-1.82, 2.75, 10.39], [-0.74, 5.28, 10.29], [-2.83, 1.22, 11.03], [-2.41, 4.51, 10.95], [-3.7, 8.0, 11.67], [-3.94, 2.59, 11.89], [-1.63, 1.17, 12.58], [-1.32, 4.06, 12.73], [-4.67, 7.54, 13.42], [-0.5, 2.54, 13.45], [-3.03, 6.9, 14.05], [-4.24, 0.98, 14.05], [-3.97, 3.64, 14.42], [-1.63, 2.31, 15.0], [-1.9, 4.97, 15.37], [-0.69, 7.37, 15.37], [-2.85, 3.42, 15.97], [-2.33, 6.72, 16.0], [-3.7, 1.9, 16.62], [-3.96, 4.74, 16.86], [-1.62, 3.34, 17.48], [-1.36, 6.19, 17.73], [-4.67, 1.36, 18.35], [-0.5, 4.67, 18.38], [-3.03, 0.72, 18.97], [-4.24, 3.12, 18.98], [-3.97, 5.78, 19.35], [-1.63, 4.44, 19.93], [-1.9, 7.1, 20.3], [-0.69, 1.19, 20.3], [-2.85, 5.55, 20.9], [-2.33, 0.55, 20.92], [-3.68, 4.04, 21.58], [-3.95, 6.9, 21.78], [-1.6, 5.48, 22.44], [-1.35, 0.02, 22.66], [-4.93, 3.6, 23.25], [-0.49, 6.83, 23.32], [-3.43, 2.58, 23.88], [-4.22, 5.28, 23.91], [-3.84, 7.98, 24.19], [-1.53, 6.69, 24.94], [-1.68, 1.1, 25.23], [-1.22, 3.67, 24.89], [-2.8, 7.89, 25.8], [-2.69, 2.68, 25.69], [-3.69, 6.67, 26.81], [-3.72, 1.05, 26.6], [-6.05, 6.88, 7.85], [-5.6, 1.36, 7.34], [-0.1, 5.4, 8.45], [-5.2, 0.16, 8.59], [-7.77, 4.6, 9.1], [-8.54, 7.08, 8.89], [-8.54, 1.36, 9.42], [-6.21, 0.05, 10.2], [-6.5, 2.75, 10.39], [-5.42, 5.28, 10.29], [-7.51, 1.22, 11.03], [-7.09, 4.51, 10.95], [-8.38, 8.0, 11.67], [-8.62, 2.59, 11.89], [-6.31, 1.17, 12.58], [-6.0, 4.06, 12.73], [-9.35, 7.54, 13.42], [-5.19, 2.54, 13.45], [-7.71, 6.9, 14.05], [-8.92, 0.98, 14.05], [-8.65, 3.64, 14.42], [-6.31, 2.31, 15.0], [-6.58, 4.97, 15.37], [-5.37, 7.37, 15.37], [-7.53, 3.42, 15.97], [-7.01, 6.72, 16.0], [-8.38, 1.9, 16.62], [-8.64, 4.74, 16.86], [-6.3, 3.34, 17.48], [-6.04, 6.19, 17.73], [-9.35, 1.36, 18.35], [-5.19, 4.67, 18.38], [-7.71, 0.72, 18.97], [-8.92, 3.12, 18.98], [-8.65, 5.78, 19.35], [-6.31, 4.44, 19.93], [-6.58, 7.1, 20.3], [-5.37, 1.19, 20.3], [-7.53, 5.55, 20.9], [-7.01, 0.55, 20.92], [-8.3, 4.02, 21.6], [-8.64, 6.89, 21.78], [-6.28, 5.54, 22.45], [-6.02, 0.07, 22.67], [-0.16, 3.54, 23.3], [-5.14, 6.87, 23.34], [-8.0, 2.73, 24.17], [-8.88, 5.28, 23.92], [-8.6, 8.01, 24.21], [-6.24, 6.72, 24.91], [-6.26, 1.02, 25.38], [-5.56, 3.5, 25.13], [-7.52, 7.93, 25.75], [-7.15, 2.7, 25.93], [-7.91, 6.68, 26.97], [-8.39, 1.1, 26.6], [-9.32, 7.91, 48.7], [-3.07, 1.68, 47.3], [-4.81, 7.91, 46.89], [-0.14, 1.67, 47.06], [-6.59, 1.68, 46.86], [-0.36, 7.91, 45.2], [-4.47, 7.91, 44.25], [-7.56, 1.68, 42.71], [-9.4, 7.91, 42.49], [-4.72, 1.68, 42.49], [-1.87, 1.68, 42.26], [-4.91, 7.92, 40.72], [-9.0, 7.91, 39.78], [-2.68, 1.68, 38.25], [-4.52, 7.91, 38.02], [-9.2, 1.68, 38.02], [-6.36, 1.68, 37.8], [-9.4, 7.92, 36.26], [-4.12, 7.91, 35.31], [-7.16, 1.68, 33.78], [-9.0, 7.91, 33.55], [-4.32, 1.68, 33.55], [-1.48, 1.68, 33.33], [-4.55, 7.93, 31.75], [-8.61, 7.93, 30.77], [-2.49, 1.83, 29.73], [-3.93, 7.8, 28.97], [-9.08, 1.67, 29.09], [-6.08, 1.82, 28.68], [-1.21, 7.88, 27.83], [-9.32, 3.75, 48.7], [-3.07, 5.83, 47.3], [-4.81, 3.76, 46.89], [-0.14, 5.83, 47.06], [-6.59, 5.83, 46.86], [-0.36, 3.75, 45.2], [-4.47, 3.76, 44.25], [-7.56, 5.84, 42.71], [-9.4, 3.76, 42.49], [-4.72, 5.83, 42.49], [-1.87, 5.83, 42.26], [-4.91, 3.76, 40.72], [-9.0, 3.75, 39.78], [-2.68, 5.84, 38.25], [-4.52, 3.76, 38.02], [-9.2, 5.83, 38.02], [-6.36, 5.83, 37.8], [-9.4, 3.76, 36.26], [-4.12, 3.75, 35.31], [-7.16, 5.84, 33.78], [-9.0, 3.76, 33.55], [-4.32, 5.83, 33.55], [-1.48, 5.83, 33.33], [-4.88, 3.74, 31.94], [-8.56, 3.74, 30.83], [-2.38, 5.65, 29.86], [-4.25, 3.82, 29.41], [-8.82, 5.86, 29.02], [-5.95, 5.84, 29.06], [-0.3, 3.77, 27.58]], "largest_force_eV_per_A": 0.076}, "notes_on_the_results": {"warnings": ["In the slab of CaCl₂, the elements' potentials have shifted from the bulk's by amounts that differ by 0.25 eV, and their mean places its edges.", "The joined cell has rearranged, moving an atom of Cl in CaCl₂ by 1.6 Å, and another search could end elsewhere."]}, "run_times": ["structure search with the learned potential PET-MAD and D3 (172 atoms): 566 s on 16 vCPUs (AMD EPYC).", "r²SCAN+rVV10 potentials and edges of a bulk crystal in our DFT code, 2 runs (6 to 14 atoms): 4 to 13 s each on 16 vCPUs (AMD EPYC).", "HSE06 band edges of a bulk crystal in our DFT code, 2 runs (6 to 14 atoms): 8 to 17 s each on 16 vCPUs (AMD EPYC).", "r²SCAN+rVV10 relaxation of a slab in our DFT code, 3 runs (60 to 172 atoms): 41 to 547 s each on 16 vCPUs (Intel Xeon).", "r²SCAN+rVV10 single point of a slab in our DFT code, 3 runs (60 to 172 atoms): 33 to 180 s each on 16 vCPUs (Intel Xeon)."]}